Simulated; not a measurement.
{"property": "nucleation of a metal on a surface: a small cluster, flat against heaped", "metal": "Nb", "atoms": 4, "substrate": "Si(111), with one CH₃ on each top Si atom", "series": ["Nb clusters on Si(111), with one CH₃ on each top Si atom, by the number of atoms", "Clusters of 4 atoms on Si(111), with one CH₃ on each top Si atom, by the metal", "Clusters of 4 Nb atoms, by the substrate"], "slab": "The slab was cut from the bulk crystal, with 3 bilayers and an H-capped back. The lowest bilayer and its H are held. Its cell has 99 atoms. A cluster on top may be only metastable, and bindings can't be compared between metals here.", "method": "Plane-wave PAW DFT, with a dipole correction, a 2×2 k-mesh and 0.03 eV of Gaussian smearing, from which the energies are extrapolated to none. r²SCAN+rVV10 (cutoff 510 eV) chose the structures. PBEsol (510 eV) and rev-vdW-DF2 (510 eV) relaxed those again wherever they give a value, with no wider search. All are on r²SCAN+rVV10's lattice. HSE06+D3(BJ) (510 eV) gives single points on r²SCAN+rVV10's structures. In the DFT code each final energy had a search for lower electronic states with collinear spins, which doesn't try every magnetic order. There is no spin–orbit, zero-point or thermal term, and no vibrations were calculated. The free atom is in each method's lowest state, which needn't be the real atom's.", "search": "The learned potentials PET-MAD-S v1.6.0 and PET-OMat-S v1.0.0 (with D3) and a third one relaxed 522 random, grown and altered starts, some of them as deep as the lone adatom, and any that split or came within 4.3 Å of its periodic image was dropped. r²SCAN+rVV10 at 450 eV on a 1×1 k-mesh shifted off Γ began to relax 19 of their low structures, and went on with 11, of which 6 had the full settings. A potential also chose some of the relaxations' steps, but every structure here ends on DFT's own forces (at most 0.06 eV/Å, or 0.08 in the other relaxed methods).", "definitions": "A cluster is heaped if an atom sits on top of others, or stands over 1.2 Å above one and clearly further from the slab, so an upright one counts. Any other is called flat, and can be tilted, puckered or even three-dimensional. Either may be a saddle. One under which a bond of the slab has parted counts apart, as reacted. Reactions, alloying and defects weren't searched for. But for their difference, the energies are of the lower of flat and heaped, and a positive binding is a gain.", "known_errors": "This method missed our own marks against measurements. In r²SCAN+rVV10, dimers' binding on metals had a median error of 47% (0.09 eV; always guessing the measured median gives 34%), too strong in 6 of 14, with the right sign in 10 of 11 changes over 0.1 eV. Lone atoms' binding, nearly all on metals, had a median error of 26% (0.53 eV; always guessing the measured median gives 15%), too strong in 21 of 26, with the right sign in 48 of 62 changes over 0.1 eV. Whether the flat cluster of six is the lower gave the observed wetting in 50 of 59 pairs, and wrongly said 'wets' in 9 and 'does not wet' in 0, while guessing that metals alone are wetted gets 50. No nitride, silica or passivated face was among these. A search of twice the effort from another seed, on 25 random pairs of this sort, ended over 0.1 eV lower for 8 of 129 structures and as much higher for 1 (by at most 1.2 eV, or 11% of that one's binding against free atoms). It found 6 forms that the first hadn't, and missed 3. With a denser mesh (and a metal one layer thicker) or a wider sheet, the binding per atom of 12 clusters of four against free atoms moved by at most 0.09 eV (2%). Heaped less flat moved by at most 0.11 eV (10% of its mean size), but for one case whose new search missed the lowest heap, by 2.0 eV.", "doubts": ["Some of these results are doubtful; see the notes after them."], "agreement_on_the_sign": {"binding per atom, against lone adatoms": "too close to tell, as a value is within 0.04 eV of zero"}, "reacted_over_the_lowest_intact_in_r²SCAN+rVV10_eV": -5.7, "structures_in_r²SCAN+rVV10": {"surface_cell_ang": [[11.53, 0.0], [-5.77, 9.99]], "flat": {"shape": "planar", "raised_atoms": 0, "distances_between_neighbours_ang": [2.31, 2.31, 2.33, 2.33, 2.63], "each_atom's_nearest_in_the_slab_ang": ["H 2.30, H 2.56, C 2.76", "H 2.39, H 2.40, C 2.74", "H 2.27, C 2.78", "H 2.63, H 3.02"], "heights_over_the_clean_slab's_highest_atom_but_H_ang": [2.52, 2.56, 2.59, 2.91], "largest_move_of_a_slab_atom_but_H_ang": 0.24, "bader_charge_e": 0.33, "atoms'_Hirshfeld_moments_muB": [1.1, -0.1, -0.1, 1.0], "moment_of_the_cell_muB": 2.0, "highest_filled_and_lowest_empty_level_on_the_mesh_from_the_vacuum_eV": [-3.97, -3.83], "binding_within_the_cluster_lifted_off_and_frozen_eV": 11.87, "binding_of_that_frozen_cluster_to_the_slab_eV": 1.04, "distance_to_its_periodic_image_ang": 8.5, "atoms_from_its_middle_ang": ["Nb -1.65 -0.96 -0.13", "Nb -0.65 1.14 -0.08", "Nb 0.67 -1.13 -0.05", "Nb 1.63 0.95 0.26"], "nearest_slab_atoms_ang": ["H 0.98 -0.75 -2.27", "H -1.56 -1.67 -2.31", "H 0.15 1.78 -2.24", "H -1.56 1.22 -2.30", "H -3.03 -0.62 -2.25", "H 2.35 0.97 -2.27", "H 0.69 -2.53 -2.32", "C -0.84 1.96 -2.70", "C -2.62 -1.57 -2.63", "C 1.33 -1.72 -2.69", "H -3.20 -2.40 -2.22", "H 2.36 -1.88 -2.39", "H -1.17 2.96 -2.44", "H 2.68 2.72 -2.25", "C 3.04 1.75 -2.62"]}, "heaped": {"shape": "three-dimensional", "raised_atoms": 1, "distances_between_neighbours_ang": [2.49, 2.49, 2.49, 2.5, 2.51, 2.51], "each_atom's_nearest_in_the_slab_ang": ["H 2.42, H 2.72", "H 2.46, H 2.78", "H 2.42, H 2.73", "H 4.63"], "heights_over_the_clean_slab's_highest_atom_but_H_ang": [2.73, 2.78, 2.74, 4.8], "largest_move_of_a_slab_atom_but_H_ang": 0.03, "bader_charge_e": 0.33, "atoms'_Hirshfeld_moments_muB": [-0.2, 0.0, 0.2, 0.0], "moment_of_the_cell_muB": 0.0, "highest_filled_and_lowest_empty_level_on_the_mesh_from_the_vacuum_eV": [-3.5, -3.36], "binding_within_the_cluster_lifted_off_and_frozen_eV": 12.16, "binding_of_that_frozen_cluster_to_the_slab_eV": 0.83, "distance_to_its_periodic_image_ang": 9.0, "atoms_from_its_middle_ang": ["Nb -0.06 -1.43 -0.53", "Nb 1.28 0.66 -0.48", "Nb -1.20 0.78 -0.53", "Nb -0.02 -0.01 1.54"], "nearest_slab_atoms_ang": ["H 0.44 -1.27 -2.90", "H -1.31 0.30 -2.90", "H 0.94 1.03 -2.89", "H -1.02 -2.30 -2.92", "H -1.46 2.09 -2.91", "H 2.57 0.29 -2.92", "C 0.01 -2.21 -3.28", "C -1.91 1.15 -3.28", "C 1.97 1.13 -3.28", "H 0.60 -3.05 -2.90", "H -2.93 1.07 -2.90", "H 2.39 2.07 -2.90"]}, "reacted": {"shape": "planar", "distances_between_neighbours_ang": [2.63, 2.64, 2.99, 3.15, 3.31], "each_atom's_nearest_in_the_slab_ang": ["H 2.21, Si 2.43, Si 2.46, Si 2.53, Si 2.61, Si 2.66, C 2.72", "H 2.28, C 2.44, Si 2.58, Si 2.71, Si 2.78, Si 2.78", "H 2.18, Si 2.51, Si 2.54, Si 2.64, Si 2.68, C 2.68, Si 2.71, Si 2.73", "H 2.22, C 2.29, Si 2.54, Si 2.58, Si 2.61"], "heights_over_the_clean_slab's_highest_atom_but_H_ang": [-1.12, -0.93, -1.28, -1.08], "slab_bonds_parted": {"C–Si": 1, "Si–Si": 4}, "largest_move_of_a_slab_atom_but_H_ang": 2.95, "atoms'_Hirshfeld_moments_muB": [0.0, 0.0, 0.0, 0.0], "moment_of_the_cell_muB": 0.0, "highest_filled_and_lowest_empty_level_on_the_mesh_from_the_vacuum_eV": [-3.35, -3.09], "distance_to_its_periodic_image_ang": 7.3, "atoms_from_its_middle_ang": ["Nb 2.38 1.54 -0.02", "Nb -0.71 0.92 0.17", "Nb 0.66 -1.30 -0.18", "Nb -2.33 -1.16 0.02"], "nearest_slab_atoms_ang": ["H 0.76 -2.67 1.51", "H 3.71 2.17 1.62", "H -2.12 -2.76 1.54", "H -1.64 0.99 2.26", "C -2.05 -0.01 1.98", "Si 1.15 0.51 -1.85", "Si 1.35 0.19 1.77", "Si 0.61 3.33 -0.28", "Si -1.09 -0.34 -2.04", "Si -3.26 0.76 -1.42", "H -3.13 0.10 2.14", "Si -1.06 -2.72 -1.65", "Si 4.21 0.53 -1.59", "Si 0.93 -3.83 -0.89", "Si 4.55 2.85 -0.82", "C 0.84 -3.68 1.03", "C -2.89 -3.51 1.21", "Si 2.66 -2.39 -1.65", "C 4.50 2.79 1.11", "Si -3.08 -3.69 -0.71", "H -1.65 -0.67 2.76", "Si 2.58 4.03 -1.50", "H -4.89 -1.21 1.64", "H -3.81 -3.30 1.74", "Si -5.28 -0.32 -0.75", "H 1.51 3.85 1.99", "Si -3.15 2.99 -0.67", "H -2.44 3.39 1.74"]}}, "lone_adatom": {"in_r²SCAN+rVV10": {"each_atom's_nearest_in_the_slab_ang": ["H 2.11, H 2.12, H 2.14, Si 2.43, Si 2.47, Si 2.47, C 2.61, C 2.61"], "heights_over_the_clean_slab's_highest_atom_but_H_ang": [-1.15], "largest_move_of_a_slab_atom_but_H_ang": 0.17, "atoms'_Hirshfeld_moments_muB": [0.5], "moment_of_the_cell_muB": 1.0, "highest_filled_and_lowest_empty_level_on_the_mesh_from_the_vacuum_eV": [-3.04, -2.74]}}, "free_atom's_unpaired_electrons": {"r²SCAN+rVV10": 5.0}, "bulk_metal_cohesive_energy_eV": {"r²SCAN+rVV10": 6.76}, "clean_slab_in_r²SCAN+rVV10": {"band_edges_from_the_vacuum_on_a_3x3_mesh_through_Gamma_eV": [-3.96, -2.72]}, "other_runs": "Those of the lone adatom, the clean slab and the other references are in this pair's record of two atoms, and each smaller cluster's in its own.", "notes_on_the_results": {"doubts": ["The lone adatom lies 1.1 Å below the slab's highest atom but H, and so in the surface or a hollow of it.", "In r²SCAN+rVV10 the lone adatom has sunk into the surface, while 4 of the 4 atoms of the cluster that the energies use lie over 1.5 Å higher. So its bindings against lone adatoms include the cost of bringing those up, and don't say how atoms bind when they meet on top of the surface.", "With 2, 3 and 4 Nb a reacted structure lies lower in r²SCAN+rVV10, so the intact ones that the energies use are only metastable.", "The program questioned the state or energy of the free atom in PBEsol (fractionally_occupied_shell) and the free atom in rev-vdW-DF2 (fractionally_occupied_shell)."]}, "run_times": ["relaxations with a learned potential, and not DFT, 5 runs (103 atoms): 2 to 21 s each on one shared H100.", "search for a cluster's structures on the learned potential PET-MAD-S v1.6.0 (103 atoms): 831 s on 8 vCPUs (AMD EPYC).", "search for a cluster's structures on the learned potential PET-OMat-S v1.0.0 (103 atoms): 911 s on 8 vCPUs (AMD EPYC).", "r²SCAN+rVV10 points of a first look at a cluster, in the DFT code, 7 runs (103 atoms): 12 to 21 s each on one H100.", "r²SCAN+rVV10 points of a first look at a cluster (first steps chosen on PET-MAD-S v1.6.0, corrected to them), in the DFT code, 6 runs (103 atoms): 24 to 33 s each on one H100.", "r²SCAN+rVV10 points of a first look at a cluster (first steps chosen on PET-OMat-S v1.0.0, corrected to them), in the DFT code, 6 runs (103 atoms): 20 to 32 s each on one H100.", "r²SCAN+rVV10 points that relax a cluster (first steps chosen on PET-MAD-S v1.6.0, corrected to them), in the DFT code, 5 runs (103 atoms): 26 to 46 s each on one H100.", "r²SCAN+rVV10 points that relax a cluster (first steps chosen on PET-OMat-S v1.0.0, corrected to them), in the DFT code, 3 runs (103 atoms): 27 to 31 s each on one H100.", "r²SCAN+rVV10 points that relax a cluster, in the DFT code, 3 runs (103 atoms): 11 to 20 s each on one H100.", "r²SCAN+rVV10 points that relax a cluster, with the search for lower states (first steps chosen on PET-OMat-S v1.0.0, corrected to them), in the DFT code, 2 runs (103 atoms): 39 to 48 s each on one H100.", "r²SCAN+rVV10 points that relax a cluster, with the search for lower states (first steps chosen on PET-MAD-S v1.6.0, corrected to them), in the DFT code, 4 runs (103 atoms): 41 to 68 s each on one H100.", "search for a cluster's structures at the lone adatom's depth, on the learned potential PET-MAD-S v1.6.0, 2 runs (103 atoms): 271 to 364 s each on 16 vCPUs (AMD EPYC, Intel Xeon).", "search for a cluster's structures at the lone adatom's depth, on the learned potential PET-OMat-S v1.0.0, 2 runs (103 atoms): 196 to 232 s each on 16 vCPUs (AMD EPYC).", "PBEsol points that relax a cluster, with the search for lower states (first steps chosen on PET-OMat-S v1.0.0, corrected to them), in the DFT code (103 atoms): 33 s on one H100.", "rev-vdW-DF2 points that relax a cluster, with the search for lower states (first steps chosen on PET-OMat-S v1.0.0, corrected to them), in the DFT code (103 atoms): 37 s on one H100.", "HSE06+D3(BJ) single point of a cluster on its slab, with the search for lower states, in the DFT code, 2 runs (103 atoms): 58 to 77 s each on one H100.", "r²SCAN+rVV10 single points of a cluster lifted off its slab, with the search for lower states, in the DFT code, 2 runs (4 atoms): 10 to 11 s each on one H100.", "PBEsol points that relax a cluster, with the search for lower states (first steps chosen on PET-MAD-S v1.6.0, corrected to them), in the DFT code (103 atoms): 36 s on one H100.", "rev-vdW-DF2 points that relax a cluster, with the search for lower states (first steps chosen on PET-MAD-S v1.6.0, corrected to them), in the DFT code (103 atoms): 43 s on one H100."]}